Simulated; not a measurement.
{"formula": "CsNiUSe3", "space_group": "Cmcm", "property": "Bader charges", "method": {"name": "r²SCAN+rVV10, with Bader's analysis of the density", "program": "our DFT code", "known_error": "In our tests on over 100 crystals, our DFT code's and VASP's mean charges of an element differed by 0.01 e in the median, and by about 0.3 e at most, in perchlorates, where our DFT code's match a calculation with all the electrons."}, "notes": ["Sites are numbered by element in the order of the structure's list, and are given only where an element's atoms differ by 0.05 e or more.", "A Bader charge is not an oxidation state: in a salt it's usually smaller, and in an alloy it also counts how the atoms share the space.", "Our own script averages the atoms' charges, and gives any maximum of the density on a bond between two like atoms of a non-metal or metalloid to those atoms.", "Electrons between the atoms, as in an electride, count as an atom's unless the density has a maximum there.", "The values leave out spin–orbit coupling.", "The remaining notes are on the crystal's structure and ground state.", "A partly filled 5f shell has several states in r²SCAN, and a calculation can end in one that is up to 0.1 eV per atom above the lowest, with another gap and another ranking of the magnetic orders.", "The ground state's moments on uranium are the spins alone, without the orbital moments that spin–orbit coupling brings. The real moments on uranium, and their order, may be quite different, or they may vanish.", "r²SCAN puts the filled 5f levels of uranium too high and the empty ones too low, which can close a gap, and then makes its magnetic order unreliable.", "Without a U, r²SCAN+rVV10 can turn an insulating sulfide or selenide with moments into a metal, as r²SCAN did GaV₄S₈ in our tests, though most such metals had no gap in HSE06 either.", "r²SCAN+rVV10 can give a metal moments that are too large, or that the real one lacks, and can choose the wrong order."], "caution": "The crystal's structure or ground state is in some doubt; see the notes after the results.", "structure": {"cell": {"a": 4.025, "b": 15.772, "c": 10.656}, "sites": [["Cs", "4c", 0, 0.2609, 0.25], ["Ni", "4c", 0, 0.5336, 0.25], ["U", "4a", 0, 0, 0], ["Se", "4c", 0, 0.9484, 0.25], ["Se", "8f", 0, 0.3812, 0.5632]], "relaxed_in": "r²SCAN+rVV10", "starting_structure": "a guess, made by putting other elements into another crystal's structure, and relaxing or resizing it with learned potentials"}, "values": {"mean_charges_e": {"Cs": 0.8, "Ni": 0.31, "U": 1.89, "Se": -1.0}, "charges_of_unlike_sites_e": {"Se1": -0.95, "Se2": -1.02}, "mean_basin_volumes_Å3": {"Cs": 36.3, "Ni": 14.3, "U": 20.1, "Se": 32.8}}, "ground_state": {"method": "r²SCAN+rVV10", "program": "our DFT code", "energy_above_hull_meV_per_atom": 0, "magnetic_order": "ferrimagnetic", "kind_of_order_is_decided_in_this_method": false}, "notes_on_the_results": {"notes": ["The remaining notes are on the crystal's structure and ground state.", "The magnetic order is undecided, since the lowest states are too close to rank with confidence."]}, "run_times": {"this_property": ["Our DFT code, r²SCAN+rVV10 single point with Bader charges (12 atoms, 288 k-points, spin-polarised): 3.2 min on 16 vCPUs (Intel Xeon)."]}}